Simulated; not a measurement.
{"property": "nucleation of a metal on a surface: a small cluster, flat against heaped", "metal": "Sn", "atoms": 2, "substrate": "bare GaN(10-10)", "series": ["Sn clusters on bare GaN(10-10), by the number of atoms", "Clusters of 2 atoms on bare GaN(10-10), by the metal", "Clusters of 2 Sn atoms, by the substrate"], "slab": "The slab was cut from the bulk crystal, with 4 bilayers and a bare, relaxed back. The lowest 2 are held. Its cell has 96 atoms.", "method": "Plane-wave PAW DFT, with a dipole correction, a 2×2 k-mesh and 0.03 eV of Gaussian smearing, from which the energies are extrapolated to none. r²SCAN+rVV10 (cutoff 510 eV) chose the structures. PBEsol (510 eV) and rev-vdW-DF2 (510 eV) relaxed those again wherever they give a value, with no wider search. All are on r²SCAN+rVV10's lattice. HSE06+D3(BJ) (510 eV) gives single points on r²SCAN+rVV10's structures. In the DFT code each final energy had a search for lower electronic states with collinear spins, which doesn't try every magnetic order. There is no spin–orbit, zero-point or thermal term, and no vibrations were calculated. The free atom is in each method's lowest state, which needn't be the real atom's.", "search": "The learned potentials PET-MAD-S v1.6.0 and PET-OMat-S v1.0.0 (with D3) and a third one relaxed 350 random, grown and altered starts, and any that split or came within 4.3 Å of its periodic image was dropped. r²SCAN+rVV10 at 450 eV on a 1×1 k-mesh shifted off Γ began to relax 9 of their low structures, and went on with 5, of which 3 had the full settings. A potential also chose some of the relaxations' steps, but every structure here ends on DFT's own forces (at most 0.06 eV/Å, or 0.08 in the other relaxed methods).", "definitions": "A cluster is heaped if an atom sits on top of others, or stands over 1.2 Å above one and clearly further from the slab, so an upright one counts. Any other is called flat, and can be tilted, puckered or even three-dimensional. Either may be a saddle. One under which a bond of the slab has parted counts apart, as reacted. Reactions, alloying and defects weren't searched for. But for their difference, the energies are of the lower of flat and heaped, and a positive binding is a gain.", "known_errors": "This method missed our own marks against measurements. In r²SCAN+rVV10, dimers' binding on metals had a median error of 47% (0.09 eV; always guessing the measured median gives 34%), too strong in 6 of 14, with the right sign in 10 of 11 changes over 0.1 eV. Lone atoms' binding, nearly all on metals, had a median error of 26% (0.53 eV; always guessing the measured median gives 15%), too strong in 21 of 26, with the right sign in 48 of 62 changes over 0.1 eV. Whether the flat cluster of six is the lower gave the observed wetting in 50 of 59 pairs, and wrongly said 'wets' in 9 and 'does not wet' in 0, while guessing that metals alone are wetted gets 50. No nitride, silica or passivated face was among these. A search of twice the effort from another seed, on 25 random pairs of this sort, ended over 0.1 eV lower for 8 of 129 structures and as much higher for 1 (by at most 1.2 eV, or 11% of that one's binding against free atoms). It found 6 forms that the first hadn't, and missed 3. With a denser mesh (and a metal one layer thicker) or a wider sheet, the binding per atom of 12 clusters of four against free atoms moved by at most 0.09 eV (2%). Heaped less flat moved by at most 0.11 eV (10% of its mean size), but for one case whose new search missed the lowest heap, by 2.0 eV.", "doubts": ["Some of these results are doubtful; see the notes after them."], "energies_eV": {"binding per atom, against lone adatoms": {"r²SCAN+rVV10": 0.34, "PBEsol": 0.4, "rev-vdW-DF2": 0.27, "HSE06+D3(BJ)": 0.29}, "binding of the last atom, against a lone adatom": {"r²SCAN+rVV10": 0.68, "PBEsol": 0.79, "rev-vdW-DF2": 0.54, "HSE06+D3(BJ)": 0.58}, "binding per atom, against free atoms": {"r²SCAN+rVV10": 3.18, "PBEsol": 3.26, "rev-vdW-DF2": 3.16, "HSE06+D3(BJ)": 3.23}}, "agreement_on_the_sign": {"binding per atom, against lone adatoms": "all 4 methods agree"}, "forms_not_found": {"heaped": "Of the heaped structures that r²SCAN+rVV10 followed, 1 became flat."}, "structures_in_r²SCAN+rVV10": {"surface_cell_ang": [[10.85, 0.0], [-4.94, 9.09]], "flat": {"shape": "a line", "raised_atoms": 0, "distances_between_neighbours_ang": [2.87], "each_atom's_nearest_in_the_slab_ang": ["N 2.28", "N 2.27"], "heights_over_the_clean_slab's_highest_atom_but_H_ang": [1.81, 2.04], "largest_move_of_a_slab_atom_but_H_ang": 0.43, "bader_charge_e": 0.72, "atoms'_Hirshfeld_moments_muB": [0.0, 0.0], "moment_of_the_cell_muB": 0.0, "highest_filled_and_lowest_empty_level_on_the_mesh_from_the_vacuum_eV": [-4.83, -3.77], "binding_within_the_cluster_lifted_off_and_frozen_eV": 2.51, "binding_of_that_frozen_cluster_to_the_slab_eV": 3.85, "distance_to_its_periodic_image_ang": 8.2, "atoms_from_its_middle_ang": ["Sn -1.35 -0.46 -0.12", "Sn 1.35 0.46 0.12"], "nearest_slab_atoms_ang": ["N 1.61 -0.47 -1.93", "N -1.17 -1.91 -1.86", "Ga -2.81 0.92 -1.90", "Ga 0.00 2.34 -1.77", "Ga -0.09 -0.62 -2.88", "N -1.05 1.03 -2.85", "Ga 2.74 0.88 -2.80"]}}, "states_in_HSE06+D3(BJ)": {"flat": {"moment_of_the_cell_muB": 0.0, "highest_filled_and_lowest_empty_level_on_the_mesh_from_the_vacuum_eV": [-4.96, -3.47]}, "clean slab": {"band_edges_from_the_vacuum_on_a_2x2_mesh_through_Gamma_eV": [-6.27, -3.46]}}, "lone_adatom": {"binding_against_the_free_atom_eV": {"r²SCAN+rVV10": 2.84, "PBEsol": 2.86, "rev-vdW-DF2": 2.89, "HSE06+D3(BJ)": 2.94}, "in_r²SCAN+rVV10": {"each_atom's_nearest_in_the_slab_ang": ["N 2.18"], "heights_over_the_clean_slab's_highest_atom_but_H_ang": [1.93], "largest_move_of_a_slab_atom_but_H_ang": 0.49, "bader_charge_e": 0.61, "atoms'_Hirshfeld_moments_muB": [0.0], "moment_of_the_cell_muB": 0.0, "highest_filled_and_lowest_empty_level_on_the_mesh_from_the_vacuum_eV": [-4.7, -3.65]}}, "free_atom's_unpaired_electrons": {"r²SCAN+rVV10": 2.0, "PBEsol": 2.0, "rev-vdW-DF2": 2.0, "HSE06+D3(BJ)": 2.0}, "clean_slab_in_r²SCAN+rVV10": {"band_edges_from_the_vacuum_on_a_2x2_mesh_through_Gamma_eV": [-5.87, -3.91]}, "notes_on_the_results": {"doubts": ["The program questioned the state or energy of the free atom in PBEsol (fractionally_occupied_shell) and the free atom in rev-vdW-DF2 (fractionally_occupied_shell)."]}, "run_times": ["relaxations with a learned potential, and not DFT, 5 runs (97 to 98 atoms): 1 to 10 s each on one shared H100.", "search for a cluster's structures on the learned potential PET-MAD-S v1.6.0, 2 runs (97 to 98 atoms): 200 to 390 s each on 8 vCPUs (AMD EPYC).", "search for a cluster's structures on the learned potential PET-OMat-S v1.0.0, 2 runs (97 to 98 atoms): 110 to 536 s each on 8 vCPUs (AMD EPYC, Intel Xeon).", "r²SCAN+rVV10 points of a first look at a cluster, in the DFT code, 9 runs (97 to 98 atoms): 122 to 406 s each on 8 vCPUs (AMD EPYC, AMD EPYC 9755, Intel Xeon).", "r²SCAN+rVV10 points of a first look at a cluster (first steps chosen on PET-MAD-S v1.6.0, corrected to them), in the DFT code, 4 runs (97 to 98 atoms): 190 to 662 s each on 8 vCPUs (AMD EPYC, Intel Xeon).", "r²SCAN+rVV10 points of a first look at a cluster (first steps chosen on PET-OMat-S v1.0.0, corrected to them), in the DFT code, 3 runs (98 atoms): 148 to 176 s each on 8 vCPUs (AMD EPYC 9755, Intel Xeon).", "r²SCAN+rVV10 points that relax a cluster, in the DFT code, 2 runs (98 atoms): 55 to 77 s each on 8 vCPUs (AMD EPYC 9755, Intel Xeon).", "r²SCAN+rVV10 points that relax a cluster (first steps chosen on PET-OMat-S v1.0.0, corrected to them), in the DFT code, 2 runs (98 atoms): 76 to 138 s each on 8 vCPUs (AMD EPYC).", "r²SCAN+rVV10 points that relax a cluster (first steps chosen on PET-MAD-S v1.6.0, corrected to them), in the DFT code, 2 runs (97 to 98 atoms): 50 to 118 s each on 8 vCPUs (AMD EPYC).", "r²SCAN+rVV10 points that relax a cluster, with the search for lower states, in the DFT code, 3 runs (97 to 98 atoms): 381 to 1,532 s each on 16 vCPUs (AMD EPYC 9755, Intel Xeon 6975P-C).", "r²SCAN+rVV10 points that relax a cluster, with the search for lower states (first steps chosen on PET-OMat-S v1.0.0, corrected to them), in the DFT code, 2 runs (98 atoms): 459 to 851 s each on 16 vCPUs (AMD EPYC, Intel Xeon).", "PBEsol points that relax a cluster, with the search for lower states (first steps chosen on PET-OMat-S v1.0.0, corrected to them), in the DFT code (98 atoms): 169 s on 16 vCPUs (Intel Xeon).", "rev-vdW-DF2 points that relax a cluster, with the search for lower states (first steps chosen on PET-OMat-S v1.0.0, corrected to them), in the DFT code (98 atoms): 204 s on 16 vCPUs (Intel Xeon).", "HSE06+D3(BJ) single point of a cluster on its slab, with the search for lower states, in the DFT code, 2 runs (97 to 98 atoms): 1,173 to 1,620 s each on 32 vCPUs (AMD EPYC 9755, Intel Xeon).", "r²SCAN+rVV10 single points of a cluster lifted off its slab, with the search for lower states, in the DFT code (2 atoms): 58 s on 8 vCPUs (AMD EPYC 9755).", "r²SCAN+rVV10 relaxation of a clean slab (96 atoms): 117 s on 16 vCPUs (AMD EPYC).", "test of whether clusters break a slab's bonds, on the learned potential PET-MAD-S v1.6.0 (100 atoms): 87 s on 4 vCPUs (Intel Xeon).", "test of whether clusters break a slab's bonds, on the learned potential PET-OMat-S v1.0.0 (100 atoms): 94 s on 4 vCPUs (Intel Xeon).", "drawing of a cluster's random starts, 8 runs (97 to 100 atoms): 2 to 4 s each on 4 vCPUs (AMD EPYC, Intel Xeon).", "PBEsol relaxation of a clean slab, 2 runs (96 atoms): 19 to 77 s each on 16 vCPUs (AMD EPYC).", "PBEsol points that relax a cluster, with the search for lower states, in the DFT code (97 atoms): 228 s on 16 vCPUs (AMD EPYC 9755).", "rev-vdW-DF2 relaxation of a clean slab, 2 runs (96 atoms): 31 to 127 s each on 16 vCPUs (AMD EPYC).", "rev-vdW-DF2 points that relax a cluster, with the search for lower states, in the DFT code (97 atoms): 124 s on 16 vCPUs (AMD EPYC).", "r²SCAN+rVV10 single point of a clean slab, with the search for lower states, in the DFT code (96 atoms): 79 s on 16 vCPUs (AMD EPYC).", "r²SCAN+rVV10 states of a free atom in the DFT code (1 atoms): 259 s on 8 vCPUs (AMD EPYC).", "r²SCAN+rVV10 single point of a clean slab, for its band edges, in the DFT code (96 atoms): 9 s on one H200.", "PBEsol single point of a clean slab, with the search for lower states, in the DFT code (96 atoms): 59 s on 16 vCPUs (AMD EPYC).", "PBEsol states of a free atom in the DFT code (1 atoms): 78 s on 8 vCPUs (AMD EPYC).", "rev-vdW-DF2 single point of a clean slab, with the search for lower states, in the DFT code (96 atoms): 70 s on 16 vCPUs (AMD EPYC).", "rev-vdW-DF2 states of a free atom in the DFT code (1 atoms): 86 s on 8 vCPUs (AMD EPYC).", "HSE06+D3(BJ) single point of a clean slab, with the search for lower states, in the DFT code (96 atoms): 40 s on one H100.", "HSE06+D3(BJ) states of a free atom in the DFT code (1 atoms): 126 s on 8 vCPUs (AMD EPYC).", "HSE06+D3(BJ) single point of a clean slab, for its band edges, in the DFT code (96 atoms): 11 s on one H100."]}